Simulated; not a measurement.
{"series": "Sn at the Σ7 (321)[-111] symmetric tilt boundary of fcc metals", "what_changes": "the host", "about": "These values are gathered from the members' own records, and the series may have further members that aren't given here. A pair of members is compared in the methods that have both. The methods disagree on it if two put it in opposite orders, each by more than any stated margin, and it's otherwise too close to tell if one is within that margin. Signs are counted likewise. A percentage is null where the mean size is within the margin. Agreement between methods doesn't show that they're right.", "quantities": [{"quantity": "segregation energy, in eV: the guest's lowest form at the boundary less its lowest in the bulk, so negative where it's bound", "methods_and_checks": ["r²SCAN relaxations, from a learned potential's search, with the other methods as single points on those structures, scaled to their own lattices. They're at 0 K, with one guest in a small periodic cell. In our tests on 14 cases in metals, twice the area moved the lowest segregation energy by 0.04 eV on average (6% of the mean size, and at most 0.20 eV), and the change in the work of separation by 0.05 eV on average (5% of the mean size, and at most 0.39 eV). Harder searches on other potentials found a form over 0.05 eV lower, in the bulk or at the boundary, in none of 40 random cases, and on the faces in 1 of 40. This sort missed its lab check, of segregation energies in metals. Differences between guests' enthalpies in one metal were off by 0.43 eV, or 139% of their measured size. The median of three of our higher-energy boundaries stood for a polycrystal. Ours is the lowest site's energy at 0 K, while a measurement is made hot, and averages over many sites."], "members": [{"member": "Rh", "r²SCAN": -0.28, "PBEsol": -0.36, "RPBE": -0.3}, {"member": "Ir", "r²SCAN": -0.79, "PBEsol": -0.87, "RPBE": -0.8}, {"member": "Au", "r²SCAN": -0.48, "PBEsol": -0.52, "RPBE": -0.39}], "agreement": {"margin": 0.05, "all methods": {"on_each_member's_sign": {"agree": 3, "disagree": 0}, "on_each_pair's_order": {"agree": 3, "disagree": 0}}, "PBEsol against r²SCAN": {"on_each_member's_sign": {"agree": 3, "disagree": 0}, "on_each_pair's_order": {"agree": 3, "disagree": 0}, "mean_difference": -0.0667, "mean_absolute_difference_as_percent_of_the_mean_size": 12.9, "mean_absolute_difference_in_changes_between_members_as_percent_of_their_mean_size": 7.8}, "RPBE against r²SCAN": {"on_each_member's_sign": {"agree": 3, "disagree": 0}, "on_each_pair's_order": {"agree": 3, "disagree": 0}, "mean_difference": 0.02, "mean_absolute_difference_as_percent_of_the_mean_size": 7.7, "mean_absolute_difference_in_changes_between_members_as_percent_of_their_mean_size": 21.6}}}, {"quantity": "change in the ideal work of separation, in eV for each guest, when the boundary is parted into two free faces, with the guest in its lowest form on or just under either face", "methods_and_checks": ["r²SCAN relaxations, from a learned potential's search, with the other methods as single points on those structures, scaled to their own lattices. They're at 0 K, with one guest in a small periodic cell. In our tests on 14 cases in metals, twice the area moved the lowest segregation energy by 0.04 eV on average (6% of the mean size, and at most 0.20 eV), and the change in the work of separation by 0.05 eV on average (5% of the mean size, and at most 0.39 eV). Harder searches on other potentials found a form over 0.05 eV lower, in the bulk or at the boundary, in none of 40 random cases, and on the faces in 1 of 40. This sort passed its lab check, of the sign of a guest's effect on cohesion in metals. Most of those measurements are loose, and the size of the change is unchecked."], "members": [{"member": "Rh", "note": "In r²SCAN, on the faces, the cell without the guest is magnetic, which may be an artefact.", "r²SCAN": -1.56, "PBEsol": -1.69, "RPBE": -1.4}, {"member": "Ir", "r²SCAN": -2.45, "PBEsol": -2.54, "RPBE": -2.28}, {"member": "Au", "r²SCAN": -0.63, "PBEsol": -0.6, "RPBE": -0.41}], "agreement": {"margin": 0.05, "all methods": {"on_each_member's_sign": {"agree": 3, "disagree": 0}, "on_each_pair's_order": {"agree": 3, "disagree": 0}}, "PBEsol against r²SCAN": {"on_each_member's_sign": {"agree": 3, "disagree": 0}, "on_each_pair's_order": {"agree": 3, "disagree": 0}, "mean_difference": -0.0633, "mean_absolute_difference_as_percent_of_the_mean_size": 5.4, "mean_absolute_difference_in_changes_between_members_as_percent_of_their_mean_size": 8.8}, "RPBE against r²SCAN": {"on_each_member's_sign": {"agree": 3, "disagree": 0}, "on_each_pair's_order": {"agree": 3, "disagree": 0}, "mean_difference": 0.183, "mean_absolute_difference_as_percent_of_the_mean_size": 11.9, "mean_absolute_difference_in_changes_between_members_as_percent_of_their_mean_size": 3.3}}}]}